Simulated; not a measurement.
{"material": "amorphous Sb₁₃Ge₁₂As₆Se₆₉", "family": "chalcogenide glasses", "design": {"Ge": 12, "As": 6, "Sb": 13, "Si": 0, "Ga": 0, "chalcogens": {"Se": 100}}, "nominal_atomic_percent": {"Sb": 13, "Ge": 12, "As": 6, "Se": 69.0}, "method": "One small cell of this glass, which a learned potential quenched from the melt. r²SCAN-D3 in the DFT code relaxed the atoms without spin, in a cell whose volume the potential had set, and HSE06 was run on the result. A gap lies between a cell's highest filled and lowest empty levels at Γ. The gap without tail states leaves about four orbitals per hundred atoms out of each band. The formation energy is from the elements' crystals, with no correction. The quench is many orders of magnitude faster than any real melt's, and the glass has no hydrogen or pores, so a deposited film may be denser or lighter. This composition may crystallise or unmix when it is really melted. In tests r²SCAN-D3 lowered the potential's resting cells by 20 to 75 meV/atom, so the potential's structures are approximate.", "check_against_measurements": "None of these values has been checked against measurements.", "atoms_in_the_cell": {"As": 5, "Ge": 10, "Sb": 11, "Se": 57}, "shows_crystalline_order": false, "formation_energy_ev_per_atom": -0.133, "relaxation": {"converged": true, "steps": 42, "energy_change_ev": -2.271, "largest_force_left_ev_per_angstrom": 0.038}, "structure_from_the_learned_potential": {"cubic_cell_side_angstrom": 13.725, "positions_angstrom": {"As": [[8.793, 8.837, 9.131], [13.02, 8.64, 0.455], [7.163, 11.302, 10.43], [5.722, 1.588, 8.611], [0.639, 10.822, 8.22]], "Ge": [[13.532, 4.853, 10.831], [11.191, 3.374, 6.153], [6.115, 12.405, 6.97], [2.676, 13.626, 7.657], [2.625, 12.287, 4.045], [3.24, 0.144, 0.886], [13.557, 5.622, 4.487], [9.594, 3.063, 2.891], [10.129, 13.565, 11.776], [12.103, 2.101, 11.097]], "Sb": [[3.472, 5.562, 6.499], [11.511, 6.588, 8.025], [3.763, 3.786, 1.016], [10.595, 6.443, 2.269], [5.12, 8.821, 2.722], [11.931, 0.113, 4.445], [1.214, 9.296, 3.387], [9.972, 10.632, 0.831], [5.639, 8.514, 6.977], [7.027, 7.938, 13.458], [10.989, 11.368, 7.703]], "Se": [[0.72, 11.81, 2.709], [6.279, 3.595, 3.756], [0.467, 2.659, 10.145], [12.314, 7.398, 5.286], [2.147, 6.257, 4.324], [9.1, 13.137, 1.371], [9.893, 12.141, 4.291], [7.135, 7.192, 8.692], [9.727, 9.208, 6.913], [3.33, 7.68, 7.956], [13.517, 3.546, 5.687], [2.876, 8.908, 1.406], [0.712, 13.143, 8.909], [1.297, 3.087, 0.463], [4.078, 11.252, 12.173], [2.909, 10.201, 5.165], [12.41, 10.906, 13.643], [12.272, 0.351, 12.704], [13.079, 11.013, 6.163], [2.067, 0.438, 5.408], [1.263, 1.138, 1.803], [4.799, 1.672, 13.689], [7.919, 12.642, 8.599], [10.286, 7.329, 10.273], [5.824, 12.818, 11.787], [8.506, 0.76, 13.238], [7.842, 3.93, 10.277], [4.818, 7.981, 12.04], [4.047, 2.913, 3.488], [11.435, 4.264, 11.817], [3.357, 1.994, 8.591], [6.69, 10.925, 5.306], [6.738, 4.763, 12.2], [0.183, 6.288, 8.97], [6.613, 10.156, 1.027], [9.623, 4.544, 4.782], [6.314, 3.931, 8.472], [5.657, 6.452, 5.382], [10.68, 4.135, 8.315], [1.04, 5.877, 12.622], [10.446, 1.137, 6.275], [7.598, 1.754, 3.041], [4.701, 5.695, 11.484], [11.575, 1.822, 2.496], [5.974, 0.954, 6.278], [4.125, 11.79, 8.143], [0.504, 8.133, 12.134], [2.264, 12.573, 12.847], [12.924, 5.308, 2.218], [10.931, 7.585, 13.62], [12.459, 10.246, 9.557], [4.453, 12.665, 2.55], [9.324, 4.517, 1.054], [6.033, 6.596, 1.7], [10.838, 10.226, 3.338], [10.429, 1.056, 9.757], [9.448, 11.286, 11.434]]}}, "structure_relaxed_by_dft": {"cubic_cell_side_angstrom": 13.725, "positions_angstrom": {"As": [[8.593, 8.902, 9.082], [12.893, 8.55, 0.304], [7.397, 11.451, 10.762], [5.634, 1.71, 8.285], [0.599, 10.875, 7.954]], "Ge": [[0.42, 4.783, 10.987], [11.209, 3.516, 6.17], [6.079, 12.356, 7.404], [2.587, 0.032, 7.612], [2.509, 12.229, 3.879], [3.251, 0.25, 0.851], [13.466, 5.651, 4.362], [9.477, 2.996, 2.874], [10.358, 0.037, 11.821], [12.455, 2.227, 11.436]], "Sb": [[3.164, 5.567, 6.333], [11.709, 7.143, 8.026], [3.991, 4.048, 1.366], [10.376, 6.444, 2.424], [5.271, 9.035, 2.419], [12.016, 0.188, 4.437], [1.224, 9.243, 3.084], [9.818, 10.633, 0.638], [5.06, 8.745, 7.428], [7.134, 7.04, 13.573], [10.871, 11.133, 7.381]], "Se": [[0.664, 11.834, 2.482], [6.431, 3.442, 4.249], [0.993, 2.472, 10.809], [12.236, 7.381, 5.28], [2.013, 6.311, 4.111], [9.24, 13.15, 1.329], [9.901, 12.234, 4.435], [6.791, 7.391, 8.803], [9.756, 8.731, 6.849], [2.106, 7.157, 8.198], [13.494, 3.568, 5.508], [2.97, 8.663, 1.243], [0.589, 13.187, 8.739], [1.507, 3.478, 1.052], [4.308, 11.294, 12.524], [2.78, 10.153, 4.993], [12.392, 10.823, 13.521], [12.409, 0.398, 12.957], [12.995, 11.0, 5.92], [2.216, 0.396, 5.287], [1.309, 1.257, 1.825], [4.834, 1.901, 0.213], [7.858, 12.886, 8.894], [9.98, 7.49, 10.305], [6.222, 12.77, 12.383], [8.608, 0.774, 13.224], [7.718, 4.116, 9.739], [4.947, 7.3, 12.246], [4.182, 3.083, 3.799], [11.98, 4.521, 11.927], [3.276, 2.252, 8.129], [6.612, 10.414, 6.153], [6.171, 3.681, 11.473], [0.495, 5.448, 8.607], [6.644, 9.577, 0.217], [9.585, 4.507, 4.731], [6.444, 3.914, 7.777], [5.168, 7.004, 5.502], [10.64, 4.7, 8.133], [1.636, 6.334, 12.312], [10.711, 1.209, 6.457], [7.6, 1.604, 3.207], [4.394, 5.164, 11.285], [11.501, 1.894, 2.528], [6.096, 0.609, 6.154], [4.032, 12.107, 8.585], [0.168, 8.125, 11.842], [2.599, 12.87, 12.549], [12.74, 5.452, 2.12], [10.674, 7.625, 0.039], [12.474, 10.237, 9.332], [4.406, 12.628, 2.472], [9.227, 4.487, 1.057], [6.388, 6.669, 2.316], [10.41, 10.258, 3.246], [10.735, 1.447, 9.97], [9.777, 11.46, 11.358]]}}, "run_times": ["a learned potential's quench at 0.5 K/ps in LAMMPS, 4 melts to a run, 4 runs (400 atoms): 7,267 to 7,299 s each on 4 vCPUs (AMD EPYC).", "a learned potential's quench of 6 small cells in LAMMPS (83 atoms): 319 s on 4 vCPUs (AMD EPYC).", "r²SCAN-D3 relaxation, 6 runs (79 to 83 atoms): 267 to 643 s each on 16 vCPUs (AMD EPYC, Intel Xeon).", "r²SCAN-D3 single point, 6 runs (79 to 83 atoms): 8 to 34 s each on 16 vCPUs (AMD EPYC, Intel Xeon).", "HSE06 single point, 6 runs (79 to 83 atoms): 30 to 49 s each on 16 vCPUs (AMD EPYC, Intel Xeon)."]}